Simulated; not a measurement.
{"material": "Pnma Sb₂S₃(101) on R-3m RbErS₂(10-11)", "family": "junctions of semiconductors and insulators", "design": {"substrate": "RbErS2", "film": "Sb2S3", "fit": 1}, "method": "One abrupt interface between two stoichiometric slabs in vacuum, at 0 K, with the film strained to the substrate. Indices are on the axes of each space group's standard setting. Each crystal was relaxed beforehand in r²SCAN+rVV10 in VASP. The learned potential PET-MAD ranked its faces and endings, and with D3 chose the arrangement, and but for magnetic metals and some other magnets set the film's thinning and inner displacements and each slab's far face, which DFT holds as they are. r²SCAN+rVV10 in our DFT code (PAW, 480 eV, dipole correction) relaxed up to 6 Å on each side of the interface, and the same atoms of each slab alone, for up to three pairs of endings. The values are those of the pair with the highest work of separation less the cost of its two cuts, which is the potential's less what the bare slabs gain in DFT. Band edges are those of the unstrained bulk crystals in HSE06, plus any spin–orbit shift from r²SCAN in VASP, lined up by the atoms' potentials in each slab's middle, and followed to the interface along any field there.", "check_against_measurements": {"summary": "The valence offsets were compared with published measurements on 103 pairs, whatever face was measured, and the conduction offsets on 40, many of them derived from measured gaps. They were 0.91 and 0.93 eV off (root mean square). Half of the valence offsets were within 0.38 eV, but 19 missed by over 1 eV, and the worst by 3.9 eV. Sorted afterwards, those with a face that is said to be made neutral by a partly filled plane, or with a warning of a field, did no better than predicting no change, and those with a gap of over 6 eV were about 1.2 eV off. The work and the dipole are unchecked. About a fifth of the library was added after this comparison: most of its magnets, ordered alloys and semimetals, every crystal of over 24 atoms, and those with Pr, Nd or a noble gas.", "properties": {"valence offset": {"bar": "missed, with a mean error in a change of 0.92 eV, against a bar of 0.35 and 1.76 for predicting no change", "least_change_taken_as_resolved": "0.95 eV"}, "conduction offset": {"bar": "missed, with a mean error in a change of 0.70 eV, against a bar of 0.35 and 1.42 for predicting no change", "least_change_taken_as_resolved": "0.95 eV"}}}, "known_limit": "Where our DFT code holds a lanthanide's 4f shell in the core, it uses pslibrary's PAW files with an added f projector. That projector was set by agreement with VASP, so a repeat in VASP isn't wholly independent.", "warnings": ["RbErS₂'s bare levels, and so the dipole, are those of its partly filled plane, and may be far from a real surface's.", "The 4f electrons of Er are held in the core, as for a trivalent atom, by pslibrary's PAW files with an added f projector that was set by agreement with VASP.", "Nothing tests whether the two crystals would react, or whether this interface could be grown. Other faces, endings or oxygen contents can give very different values."], "caution": "Some of these results are doubtful; see the notes after them.", "substrate": {"formula": "RbErS2", "space_group": "R-3m", "lattice_lengths_A": [3.999, 3.999, 22.825], "face": "(10-11)", "cells_in_the_ending": 2, "outer_planes_before_relaxing": "Rb, S₂ at 0.8 Å, Er₂ at 1.7 Å, S₂ at 2.6 Å", "hse06_gap_eV": 3.16, "r2scan_rvv10_gap_without_spin_orbit_coupling_eV": 2.63, "spin_orbit_coupling_included": true, "bare_ionisation_energy_eV": 4.7, "bare_electron_affinity_eV": 1.54}, "film": {"formula": "Sb2S3", "space_group": "Pnma", "lattice_lengths_A": [11.443, 3.839, 11.22], "face": "(101)", "cells_in_the_ending": 1, "outer_planes_before_relaxing": "S, S at 1.3 Å, Sb at 1.7 Å, SbS at 2.1 Å", "note": "The lattice lengths are the unstrained crystal's, and the bare levels the strained film's.", "hse06_gap_eV": 1.78, "r2scan_rvv10_gap_without_spin_orbit_coupling_eV": 1.47, "spin_orbit_coupling_included": true, "bare_ionisation_energy_eV": 6.32, "bare_electron_affinity_eV": 4.54}, "fit": "2 cells of Sb₂S₃(101) on 4 of RbErS₂(10-11), with [010] along [01-1-1], in 123.1 Å² and 216 atoms; the film is strained by +3.6% and −3.4% in the plane and −0.7% along its normal", "values": {"valence_offset_eV": 0.23, "conduction_offset_eV": -1.15, "work_of_separation_J_per_m2": 0.56, "shortest_distance_across_A": 2.42, "interface_dipole_eV": 1.85, "alignment": "straddling (type I), with the lower conduction edge in Sb₂S₃ and the higher valence edge in Sb₂S₃"}, "standard_errors": {}, "definitions": {"valence_offset_eV": "The film's valence edge less the substrate's.", "conduction_offset_eV": "The film's conduction edge less the substrate's.", "work_of_separation_J_per_m2": "The energy to part the interface into two relaxed slabs, with the film still strained.", "shortest_distance_across_A": "The shortest distance between an atom of the substrate and one of the film.", "interface_dipole_eV": "How far joining raises the film's levels against the substrate's, from where a common vacuum level puts them."}, "search": ["the learned potential PET-MAD, with D3's dispersion, relaxed 32 placings, and has a work of separation of 0.59 J/m² for this one", "RbErS₂(10-11) is made neutral by a partly filled outer plane, and ends, before relaxing and in 2 cells of its face, in Rb, S₂ at 0.8 Å, Er₂ at 1.7 Å, S₂ at 2.6 Å", "Sb₂S₃ ends, before relaxing and in one cell of its face, in S, S at 1.3 Å, Sb at 1.7 Å, SbS at 2.1 Å", "the potential has no spin, and was given Y in place of Er"], "other_endings": [], "bonding": "shortest distance across 2.42 Å (Sb–S, the film's atom first); contacts within 1.17 times their covalent radii and 0.7 Å of both atoms' shortest: Sb–S 1.6 per nm² at 2.42–2.57 Å, S–Er 2.4 per nm² at 2.79–3.07 Å, S–Rb 4.1 per nm² at 3.03–3.39 Å, Sb–Rb 0.8 per nm² at 3.83 Å", "structure": {"cell_A": [[-2.0, 7.695, 0.0], [-13.998, -7.695, 0.0], [0.0, 0.0, 60.48]], "symbols": "Rb S S Er Er S S Rb Rb S S Er Er S S Rb Rb S S Er Er S S Rb Rb S S Er Er S S Rb Rb S S Er Er S S Rb Rb S S Er Er S S Rb Rb S S Er Er S S Rb Rb S S Er Er S S Rb Rb S S Er Er S S Rb Rb S S Er Er S S Rb Rb S S Er Er S S Rb Rb S S Er Er S S Rb S S Sb S Sb Sb S Sb S S S S Sb S Sb Sb S Sb S S S S Sb S Sb Sb S Sb S S S S Sb S Sb Sb S Sb S S S S Sb S Sb Sb S Sb S S S S Sb S Sb Sb S Sb S S S S Sb S Sb Sb S Sb S S S S Sb S Sb Sb S Sb S S S S Sb S Sb Sb S Sb S S S S Sb S Sb Sb S Sb S S S S Sb S Sb Sb S Sb S S S S Sb S Sb Sb S Sb S S", "substrate_atoms": 96, "positions_from_the_learned_potential_A": [[-6.02, 4.81, 7.26], [-2.03, -0.64, 8.29], [-5.97, -0.58, 8.25], [-8.01, 0.7, 9.37], [-3.99, 0.76, 9.41], [-6.02, 2.55, 10.08], [-1.98, 2.49, 10.14], [-3.95, 4.98, 10.84], [-6.05, -2.7, 10.81], [-1.99, 7.49, 11.85], [-4.01, -0.21, 11.86], [-6.0, 1.52, 12.7], [-2.0, 1.5, 12.71], [-4.0, 3.13, 13.66], [-8.0, 3.13, 13.66], [-2.0, 5.62, 14.45], [-4.0, -2.08, 14.45], [-6.0, 0.41, 15.24], [-2.0, 0.41, 15.24], [-4.0, 2.03, 16.16], [-8.0, 2.03, 16.16], [-2.0, 3.65, 17.08], [-6.0, 3.65, 17.08], [-6.0, -1.56, 17.87], [-4.0, 6.14, 17.87], [-4.0, 0.93, 18.66], [-8.0, 0.93, 18.66], [-2.0, 2.55, 19.58], [-6.0, 2.55, 19.58], [-8.0, 4.17, 20.51], [-4.0, 4.17, 20.51], [-4.0, -1.04, 21.3], [-2.0, 6.66, 21.3], [-2.0, 1.45, 22.09], [-6.0, 1.45, 22.09], [-8.0, 3.09, 23.06], [-4.01, 3.1, 23.04], [-6.0, 4.75, 23.95], [-1.98, 4.75, 23.92], [-1.96, -0.47, 24.76], [-6.02, -0.42, 24.91], [-7.98, 2.03, 25.53], [-3.92, 2.03, 25.54], [-5.92, 3.62, 26.47], [-2.01, 3.83, 26.5], [-4.02, 5.26, 27.27], [-6.04, -2.54, 27.24], [-3.0, 0.51, 28.12], [-12.02, -2.89, 7.26], [-10.03, -0.64, 8.29], [-13.97, -0.58, 8.25], [-14.01, -6.99, 9.37], [-11.99, 0.76, 9.41], [-12.01, -5.14, 10.08], [-9.98, 2.49, 10.14], [-9.95, -2.72, 10.84], [-14.04, -2.7, 10.81], [-7.99, -0.2, 11.85], [-12.01, -0.21, 11.86], [-12.0, -6.17, 12.7], [-9.99, 1.5, 12.71], [-10.0, -4.57, 13.66], [-14.0, -4.57, 13.66], [-8.0, -2.08, 14.45], [-12.0, -2.08, 14.45], [-14.0, 0.41, 15.24], [-10.0, 0.41, 15.24], [-12.0, 2.03, 16.16], [-14.0, -5.67, 16.16], [-8.0, -4.05, 17.08], [-12.0, -4.05, 17.08], [-14.0, -1.56, 17.87], [-10.0, -1.56, 17.87], [-12.0, 0.93, 18.66], [-14.0, -6.76, 18.66], [-10.0, 2.55, 19.58], [-12.0, -5.15, 19.58], [-14.0, -3.53, 20.51], [-10.0, -3.53, 20.51], [-12.0, -1.04, 21.3], [-8.0, -1.04, 21.3], [-10.0, 1.45, 22.09], [-12.0, -6.24, 22.09], [-14.01, -4.62, 23.06], [-9.97, -4.64, 23.03], [-11.99, -2.93, 23.94], [-8.03, -2.99, 23.97], [-9.87, -0.53, 25.06], [-14.1, -0.41, 24.81], [-14.04, -5.63, 25.67], [-12.07, 1.9, 25.58], [-11.98, -3.98, 26.36], [-8.07, -4.19, 26.49], [-10.05, -2.76, 27.59], [-13.93, -2.26, 27.36], [-11.55, -0.1, 28.51], [-2.0, -0.9, 53.22], [-5.18, 0.32, 51.93], [-2.78, 0.95, 51.69], [-8.45, -0.52, 51.61], [-9.44, -2.83, 51.25], [-5.41, -1.81, 50.28], [-12.06, -1.46, 50.2], [-13.48, -3.88, 49.7], [-3.23, -1.23, 49.33], [-1.52, 5.34, 48.91], [-9.02, -2.72, 48.8], [-6.38, 0.01, 48.21], [-11.11, -1.19, 47.96], [-12.5, -3.63, 47.47], [-4.13, 0.6, 47.4], [-15.08, -2.24, 46.4], [-3.15, 6.97, 46.3], [-6.73, -2.14, 46.03], [-4.31, -1.5, 45.71], [-9.62, -2.87, 45.29], [-7.29, -0.22, 44.4], [-12.58, -1.59, 43.97], [-10.15, -0.95, 43.66], [-1.75, 5.32, 43.39], [-1.81, -0.87, 43.27], [-12.78, -3.75, 42.31], [-4.37, 0.51, 42.24], [-5.8, -1.91, 41.77], [-10.57, -3.12, 41.43], [-7.85, -0.39, 40.95], [-1.39, -0.75, 40.77], [-13.69, -1.86, 40.29], [-3.46, 0.77, 39.96], [-4.88, -1.66, 39.5], [-11.48, -1.23, 39.42], [-7.44, -0.28, 38.44], [-8.5, -2.61, 38.34], [-14.09, -4.03, 38.08], [-11.66, -3.39, 37.75], [-1.97, -0.91, 37.33], [-14.64, -2.11, 36.44], [-4.93, 0.37, 36.02], [-2.51, 1.01, 35.7], [-8.1, -0.41, 35.43], [-9.17, -2.75, 35.32], [-5.13, -1.72, 34.47], [-11.85, -1.4, 34.19], [-13.28, -3.94, 33.6], [-2.9, -1.14, 33.43], [-15.2, -2.42, 32.8], [-8.71, -2.58, 32.78], [-6.07, 0.16, 32.43], [-10.65, -1.16, 32.06], [-12.12, -3.64, 31.43], [-3.77, 0.63, 31.86], [-14.66, -2.32, 29.87], [-2.62, 7.01, 29.9], [-6.8, -2.1, 29.5], [-4.41, -1.41, 30.01], [-7.65, -0.07, 28.41], [-2.99, 2.94, 53.22], [-6.18, 4.17, 51.93], [-3.78, 4.8, 51.69], [-9.45, 3.33, 51.61], [-10.44, 1.02, 51.25], [-6.41, 2.04, 50.28], [-11.06, -5.31, 50.2], [-14.48, -0.03, 49.7], [-4.23, 2.62, 49.33], [-0.52, 1.49, 48.91], [-10.02, 1.12, 48.8], [-7.38, 3.86, 48.21], [-10.11, -5.04, 47.96], [-13.5, 0.22, 47.47], [-5.13, 4.45, 47.4], [-14.08, -6.08, 46.4], [-2.15, 3.12, 46.3], [-7.73, 1.71, 46.03], [-5.31, 2.34, 45.71], [-10.62, 0.98, 45.29], [-8.29, 3.62, 44.4], [-11.58, -5.44, 43.97], [-9.15, -4.8, 43.66], [-0.75, 1.47, 43.39], [-2.81, 2.98, 43.27], [-13.78, 0.1, 42.31], [-5.37, 4.36, 42.24], [-6.8, 1.93, 41.77], [-11.57, 0.73, 41.43], [-8.85, 3.46, 40.95], [-2.39, 3.1, 40.77], [-12.69, -5.71, 40.29], [-4.46, 4.62, 39.96], [-5.88, 2.19, 39.5], [-10.48, -5.08, 39.42], [-8.44, 3.57, 38.44], [-9.5, 1.23, 38.34], [-15.09, -0.18, 38.08], [-12.66, 0.46, 37.75], [-2.97, 2.94, 37.33], [-13.64, -5.96, 36.44], [-5.93, 4.22, 36.02], [-3.51, 4.86, 35.7], [-9.1, 3.43, 35.43], [-10.17, 1.1, 35.32], [-6.23, 2.1, 34.21], [-10.69, -5.24, 34.28], [-14.17, -0.27, 33.64], [-3.9, 2.64, 33.51], [-14.41, -6.11, 32.65], [-9.7, 1.11, 32.82], [-7.09, 3.84, 32.35], [-9.86, -4.99, 32.01], [-13.27, 0.35, 31.4], [-5.15, 4.39, 30.95], [-13.59, -6.15, 30.34], [-1.76, 3.19, 29.49], [-7.87, 1.63, 30.16], [-5.78, 2.67, 29.2], [-9.82, 2.62, 29.1]], "relaxed_positions_A": [[-6.02, 4.81, 7.26], [-2.03, -0.64, 8.29], [-5.97, -0.58, 8.25], [-8.01, 0.7, 9.37], [-3.99, 0.76, 9.41], [-6.02, 2.55, 10.08], [-1.98, 2.49, 10.14], [-3.95, 4.98, 10.84], [-6.05, -2.7, 10.81], [-1.99, 7.49, 11.85], [-4.01, -0.21, 11.86], [-6.0, 1.52, 12.7], [-2.0, 1.5, 12.71], [-4.0, 3.13, 13.66], [-8.0, 3.13, 13.66], [-2.0, 5.62, 14.45], [-4.0, -2.08, 14.45], [-6.0, 0.41, 15.24], [-2.0, 0.41, 15.24], [-4.0, 2.03, 16.16], [-8.0, 2.03, 16.16], [-2.0, 3.65, 17.08], [-6.0, 3.65, 17.08], [-6.0, -1.56, 17.87], [-4.0, 6.14, 17.87], [-4.0, 0.93, 18.66], [-8.0, 0.93, 18.66], [-2.0, 2.55, 19.58], [-6.0, 2.55, 19.58], [-8.0, 4.17, 20.51], [-4.0, 4.17, 20.51], [-4.0, -1.04, 21.3], [-2.0, 6.66, 21.3], [-2.0, 1.45, 22.09], [-6.0, 1.45, 22.09], [-8.0, 3.08, 23.03], [-4.01, 3.08, 22.99], [-6.0, 4.71, 23.92], [-1.98, 4.71, 23.89], [-1.95, -0.5, 24.75], [-6.03, -0.43, 24.89], [-7.98, 2.03, 25.48], [-3.93, 2.02, 25.49], [-5.91, 3.61, 26.38], [-2.02, 3.79, 26.41], [-4.03, 5.17, 27.25], [-6.06, -2.61, 27.18], [-3.05, 0.46, 28.07], [-12.02, -2.89, 7.26], [-10.03, -0.64, 8.29], [-13.97, -0.58, 8.25], [-14.01, -6.99, 9.37], [-11.99, 0.76, 9.41], [-12.01, -5.14, 10.08], [-9.98, 2.49, 10.14], [-9.95, -2.72, 10.84], [-14.04, -2.7, 10.81], [-7.99, -0.2, 11.85], [-12.01, -0.21, 11.86], [-12.0, -6.17, 12.7], [-9.99, 1.5, 12.71], [-10.0, -4.57, 13.66], [-14.0, -4.57, 13.66], [-8.0, -2.08, 14.45], [-12.0, -2.08, 14.45], [-14.0, 0.41, 15.24], [-10.0, 0.41, 15.24], [-12.0, 2.03, 16.16], [-14.0, -5.67, 16.16], [-8.0, -4.05, 17.08], [-12.0, -4.05, 17.08], [-14.0, -1.56, 17.87], [-10.0, -1.56, 17.87], [-12.0, 0.93, 18.66], [-14.0, -6.76, 18.66], [-10.0, 2.55, 19.58], [-12.0, -5.15, 19.58], [-14.0, -3.53, 20.51], [-10.0, -3.53, 20.51], [-12.0, -1.04, 21.3], [-8.0, -1.04, 21.3], [-10.0, 1.45, 22.09], [-12.0, -6.24, 22.09], [-14.01, -4.64, 23.01], [-9.97, -4.65, 22.98], [-11.99, -2.97, 23.9], [-8.03, -3.03, 23.94], [-9.87, -0.55, 25.04], [-14.1, -0.43, 24.77], [-14.03, -5.63, 25.62], [-12.07, 1.89, 25.51], [-11.96, -4.02, 26.26], [-8.08, -4.22, 26.4], [-10.06, -2.82, 27.51], [-13.94, -2.32, 27.31], [-11.53, -0.15, 28.46], [-1.95, -0.89, 53.2], [-5.14, 0.33, 51.91], [-2.74, 0.96, 51.67], [-8.4, -0.51, 51.6], [-9.39, -2.82, 51.23], [-5.37, -1.79, 50.27], [-12.02, -1.45, 50.19], [-13.44, -3.86, 49.69], [-3.19, -1.22, 49.32], [-1.48, 5.35, 48.89], [-8.98, -2.71, 48.79], [-6.33, 0.03, 48.2], [-11.06, -1.17, 47.94], [-12.46, -3.61, 47.46], [-4.09, 0.62, 47.39], [-15.04, -2.22, 46.39], [-3.11, 6.98, 46.28], [-6.69, -2.13, 46.02], [-4.27, -1.49, 45.69], [-9.57, -2.86, 45.27], [-7.24, -0.21, 44.39], [-12.54, -1.58, 43.96], [-10.11, -0.94, 43.65], [-1.71, 5.33, 43.37], [-1.77, -0.85, 43.26], [-12.73, -3.73, 42.29], [-4.33, 0.53, 42.22], [-5.75, -1.9, 41.76], [-10.52, -3.11, 41.42], [-7.81, -0.38, 40.93], [-1.35, -0.74, 40.76], [-13.65, -1.85, 40.28], [-3.41, 0.78, 39.95], [-4.84, -1.64, 39.48], [-11.43, -1.22, 39.41], [-7.4, -0.26, 38.43], [-8.46, -2.6, 38.33], [-14.04, -4.01, 38.06], [-11.62, -3.38, 37.74], [-1.93, -0.89, 37.31], [-14.59, -2.1, 36.43], [-4.89, 0.38, 36.0], [-2.47, 1.02, 35.69], [-8.06, -0.4, 35.42], [-9.12, -2.74, 35.3], [-5.08, -1.69, 34.49], [-11.83, -1.38, 34.15], [-13.3, -3.94, 33.53], [-2.86, -1.14, 33.42], [-15.2, -2.39, 32.76], [-8.67, -2.56, 32.78], [-6.03, 0.16, 32.39], [-10.59, -1.12, 32.04], [-12.09, -3.61, 31.39], [-3.71, 0.64, 31.86], [-14.66, -2.34, 29.77], [-2.6, 7.03, 29.79], [-6.87, -2.14, 29.41], [-4.47, -1.42, 29.96], [-7.71, -0.1, 28.3], [-2.95, 2.96, 53.2], [-6.14, 4.18, 51.91], [-3.74, 4.81, 51.67], [-9.4, 3.34, 51.6], [-10.39, 1.03, 51.23], [-6.37, 2.06, 50.27], [-11.02, -5.29, 50.19], [-14.43, -0.01, 49.69], [-4.19, 2.63, 49.32], [-0.48, 1.51, 48.89], [-9.98, 1.14, 48.79], [-7.33, 3.88, 48.2], [-10.07, -5.02, 47.94], [-13.46, 0.23, 47.46], [-5.09, 4.46, 47.39], [-14.04, -6.07, 46.39], [-2.11, 3.14, 46.28], [-7.69, 1.72, 46.02], [-5.27, 2.36, 45.69], [-10.57, 0.99, 45.27], [-8.24, 3.64, 44.39], [-11.54, -5.43, 43.96], [-9.11, -4.78, 43.65], [-0.71, 1.49, 43.37], [-2.77, 3.0, 43.26], [-13.73, 0.12, 42.29], [-5.33, 4.38, 42.22], [-6.75, 1.95, 41.76], [-11.52, 0.74, 41.42], [-8.81, 3.47, 40.93], [-2.35, 3.11, 40.76], [-12.65, -5.7, 40.28], [-4.41, 4.63, 39.95], [-5.84, 2.21, 39.48], [-10.43, -5.07, 39.41], [-8.4, 3.59, 38.43], [-9.46, 1.25, 38.33], [-15.04, -0.16, 38.06], [-12.62, 0.47, 37.74], [-2.93, 2.95, 37.31], [-13.59, -5.94, 36.43], [-5.89, 4.23, 36.0], [-3.46, 4.87, 35.69], [-9.06, 3.45, 35.42], [-10.12, 1.11, 35.3], [-6.23, 2.11, 34.11], [-10.67, -5.24, 34.25], [-14.14, -0.25, 33.58], [-3.89, 2.66, 33.45], [-14.4, -6.1, 32.55], [-9.64, 1.14, 32.82], [-7.08, 3.81, 32.28], [-9.85, -4.98, 31.99], [-13.23, 0.37, 31.35], [-5.18, 4.37, 30.81], [-13.59, -6.14, 30.23], [-1.76, 3.15, 29.4], [-7.92, 1.58, 30.06], [-5.84, 2.64, 29.1], [-9.86, 2.61, 29.04]], "largest_force_eV_per_A": 0.077}, "notes_on_the_results": {"warnings": ["The joined cell has rearranged, moving an atom of S in Sb₂S₃ by 2.3 Å, and another search could end elsewhere."]}, "run_times": ["structure search with the learned potential PET-MAD and D3 (216 atoms): 492 s on 16 vCPUs (AMD EPYC).", "r²SCAN+rVV10 potentials and edges of a bulk crystal in our DFT code, 2 runs (4 to 20 atoms): 6 to 11 s each on 16 vCPUs (AMD EPYC, Intel Xeon).", "HSE06 band edges of a bulk crystal in our DFT code (4 atoms): 19 s on 16 vCPUs (AMD EPYC).", "HSE06 band edges of a bulk crystal in our DFT code (20 atoms): 18 s on 16 vCPUs (AMD EPYC).", "r²SCAN+rVV10 relaxation of a slab in our DFT code, 3 runs (96 to 216 atoms): 115 to 1,795 s each on 16 vCPUs (AMD EPYC, Intel Xeon).", "r²SCAN+rVV10 single point of a slab in our DFT code, 3 runs (96 to 216 atoms): 93 to 687 s each on 16 vCPUs (AMD EPYC, Intel Xeon)."]}